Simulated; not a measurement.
{"material": "Pm-3m HoMg(100) on P4/nmm SrHCl(001)", "family": "metals on semiconductors and insulators", "design": {"substrate": "SrHCl", "film": "HoMg", "fit": 1}, "method": "One abrupt interface between two stoichiometric slabs in vacuum, at 0 K, with the film strained to the substrate. Indices are on the axes of each space group's standard setting. Each crystal was relaxed beforehand in r²SCAN+rVV10 in VASP. The learned potential PET-MAD ranked its faces and endings, and with D3 chose the arrangement, and but for magnetic metals and some other magnets set the film's thinning and inner displacements and each slab's far face, which DFT holds as they are. r²SCAN+rVV10 in our DFT code (PAW, 480 eV, dipole correction) relaxed up to 6 Å on each side of the interface, and the same atoms of each slab alone, for up to three pairs of endings. The values are those of the pair with the highest work of separation less the cost of its two cuts, which is the potential's less what the bare slabs gain in DFT. Band edges are those of the unstrained bulk crystals in HSE06, plus any spin–orbit shift from r²SCAN in VASP, lined up by the atoms' potentials in each slab's middle, and followed to the interface along any field there.", "check_against_measurements": {"summary": "The barriers were compared with published measurements on 249 pairs, whatever face was measured and with a pair's two barriers related by its measured gap, and were 0.45 eV off for electrons and 0.53 for holes (root mean square), with the largest misses on wide gaps. Their differences between two substrates under one metal beat predicting none, though for electrons only narrowly without the gaps of over 5 eV, but those between two metals on one substrate didn't: they were 0.44 eV off against 0.38, though 70% of those measured at 0.2 eV or more had the right sign. The works were compared with those of 62 pairs, mostly from liquid drops on ceramics or glass and then raised by 28% (the median by which the solid metals' calculated surface energies exceed their liquids' measured surface tensions), and were 0.76 J/m² too high on average, most of all on nitrides, SiC and diamond, and their differences were worse than predicting none (1.04 against 0.54 J/m²). The dipole is unchecked. Where two metals' barriers were calculated to differ by 0.65 eV or more, the measured difference was typically a third of that, so a ranking of metals is the calculation's, and may not hold in real contacts. The 25 electron barriers that were calculated at 0.6 eV or less, with 1.5 eV or more for holes, were 0.5 eV too low on average. About a fifth of the library was added after this comparison: most of its magnets, ordered alloys and semimetals, every crystal of over 24 atoms, and those with Pr, Nd or a noble gas. Eleven electron barriers with those metals, seven of them Cr's, were then 0.77 eV off, or 0.43 without Cr on BN, which was 2.2 eV too low. Three more were stopped unfinished.", "properties": {"electron barrier": {"bar": "missed, with an error in a change of substrate of 0.63 eV, against a bar of 0.40 and 1.31 for predicting no change", "least_change_taken_as_resolved": "0.65 eV"}, "hole barrier": {"bar": "missed, with an error in a change of substrate of 0.80 eV, against a bar of 0.40 and 1.71 for predicting no change", "least_change_taken_as_resolved": "0.8 eV"}}, "failed": {"a barrier's change between two metals on one substrate": "an error of 0.44 eV, against a bar of 0.40 and 0.38 for predicting no change", "work of separation": "an error in a change of 1.04 J/m², against a bar of 0.45 and 0.54 for predicting no change"}}, "known_limit": "Against measurements of liquid metals on crystals with a gap, this method's works of separation did worse than predicting no change. They are those of ideal, clean faces, and can be many times the measured ones, above all on diamond, SiC and nitrides. Where our DFT code holds a lanthanide's 4f shell in the core, it uses pslibrary's PAW files with an added f projector. That projector was set by agreement with VASP, so a repeat in VASP isn't wholly independent.", "warnings": ["The 4f electrons of Ho are held in the core, as for a trivalent atom, by pslibrary's PAW files with an added f projector that was set by agreement with VASP.", "Nothing tests how far the two crystals would react in time, or whether this interface could be grown. Other faces, endings or oxygen contents can give very different values."], "substrate": {"formula": "SrHCl", "space_group": "P4/nmm", "lattice_lengths_A": [4.085, 4.085, 6.942], "face": "(001)", "cells_in_the_ending": 1, "outer_planes_before_relaxing": "Cl, Sr at 1.0 Å, H₂ at 2.4 Å", "on_the_relaxed_bare_face": "each element's outermost atom lies at a depth of 0.0 Å for Cl, 1.1 Å for Sr and 2.5 Å for H", "hse06_gap_eV": 5.04, "r2scan_rvv10_gap_without_spin_orbit_coupling_eV": 4.34, "spin_orbit_coupling_included": true, "bare_ionisation_energy_eV": 6.93, "bare_electron_affinity_eV": 1.88}, "film": {"formula": "HoMg", "space_group": "Pm-3m", "lattice_lengths_A": [3.764, 3.764, 3.764], "face": "(100)", "cells_in_the_ending": 1, "outer_planes_before_relaxing": "Ho, Mg at 1.9 Å", "on_the_relaxed_bare_face": "each element's outermost atom lies at a depth of 0.0 Å for Ho and 1.8 Å for Mg", "note": "The lattice lengths are the unstrained crystal's, and the bare levels the strained film's.", "bare_work_function_eV": 3.03}, "fit": "5 cells of HoMg(100) on 4 of SrHCl(001), with [02-1] along [100], in 66.7 Å² and 112 atoms; the film is strained by −2.9% and −2.9% in the plane and +4.1% along its normal", "values": {"electron_barrier_eV": 0.66, "hole_barrier_eV": 4.38, "work_of_separation_J_per_m2": 0.53, "shortest_distance_across_A": 2.79, "interface_dipole_eV": 0.48}, "standard_errors": {}, "definitions": {"electron_barrier_eV": "The substrate's conduction edge less the Fermi level.", "hole_barrier_eV": "The Fermi level less the substrate's valence edge.", "work_of_separation_J_per_m2": "The energy to part the interface into two relaxed slabs, with the film still strained.", "shortest_distance_across_A": "The shortest distance between an atom of the substrate and one of the film.", "interface_dipole_eV": "How far joining raises the film's levels against the substrate's, from where a common vacuum level puts them."}, "search": ["the learned potential PET-MAD, with D3's dispersion, relaxed 32 placings of 2 pairs of endings, and has a work of separation of 0.50 J/m² for this one", "SrHCl ends, before relaxing and in one cell of its face, in Cl, Sr at 1.0 Å, H₂ at 2.4 Å", "HoMg ends, before relaxing and in one cell of its face, in Ho, Mg at 1.9 Å", "the potential has no spin, and was given Y in place of Ho"], "other_endings": ["in the same DFT with HoMg ending in Mg, Ho at 1.9 Å, which ranks 0.32 J/m² behind: electron barrier 1.17 eV, hole barrier 3.88 eV, dipole +0.45 eV and work of separation 0.24 J/m², with a bare work function of 3.49 eV for HoMg and Mg–Cl nearest across (its joined cell's furthest atom, of Mg, moved 0.25 Å)"], "bonding": "shortest distance across 2.79 Å (Ho–Cl, the film's atom first); contacts within 1.17 times their covalent radii and 0.7 Å of both atoms' shortest: Ho–Cl 6.0 per nm² at 2.79–2.81 Å, Ho–Sr 1.5 per nm² at 4.20 Å", "structure": {"cell_A": [[8.169, 0.0, 0.0], [0.0, 8.169, 0.0], [0.0, 0.0, 50.4]], "symbols": "Cl Sr H H Sr Cl Cl Sr H H Sr Cl Cl Sr H H Sr Cl Cl Sr H H Sr Cl Cl Sr H H Sr Cl Cl Sr H H Sr Cl Cl Sr H H Sr Cl Cl Sr H H Sr Cl Cl Sr H H Sr Cl Cl Sr H H Sr Cl Cl Sr H H Sr Cl Cl Sr H H Sr Cl Mg Ho Mg Ho Mg Ho Mg Ho Mg Ho Mg Ho Mg Ho Mg Ho Mg Ho Mg Ho Mg Ho Mg Ho Mg Ho Mg Ho Mg Ho Mg Ho Mg Ho Mg Ho Mg Ho Mg Ho", "substrate_atoms": 72, "positions_from_the_learned_potential_A": [[2.04, 0.0, 7.41], [0.0, 2.05, 8.52], [0.0, 0.0, 9.92], [2.04, 2.04, 9.92], [2.04, 0.0, 11.32], [0.0, 2.04, 12.37], [2.04, 0.0, 14.43], [0.0, 2.04, 15.46], [0.0, 0.0, 16.87], [2.04, 2.04, 16.87], [2.04, 0.0, 18.28], [0.0, 2.04, 19.31], [2.04, 0.0, 21.37], [8.16, 2.05, 22.36], [8.17, 0.02, 23.8], [2.02, 2.06, 23.83], [2.04, 0.0, 25.13], [8.03, 2.1, 26.32], [2.04, 4.09, 7.41], [0.0, 6.13, 8.52], [0.0, 4.09, 9.92], [2.04, 6.13, 9.92], [2.04, 4.09, 11.32], [0.0, 6.13, 12.37], [2.04, 4.08, 14.43], [0.0, 6.13, 15.46], [0.0, 4.08, 16.87], [2.04, 6.13, 16.87], [2.04, 4.08, 18.28], [0.0, 6.13, 19.31], [2.04, 4.08, 21.37], [0.01, 6.13, 22.36], [0.02, 4.1, 23.83], [2.07, 6.11, 23.83], [2.05, 4.09, 25.19], [0.08, 6.26, 26.31], [6.13, 0.0, 7.41], [4.09, 2.05, 8.52], [4.09, 0.0, 9.92], [6.12, 2.04, 9.92], [6.13, 0.0, 11.32], [4.08, 2.04, 12.37], [6.13, 0.0, 14.43], [4.08, 2.04, 15.46], [4.08, 0.0, 16.87], [6.13, 2.04, 16.87], [6.13, 0.0, 18.28], [4.08, 2.04, 19.31], [6.13, 0.0, 21.37], [4.08, 2.03, 22.36], [4.09, 8.14, 23.81], [6.11, 2.03, 23.8], [6.13, 8.16, 25.21], [4.01, 1.86, 26.34], [6.13, 4.09, 7.41], [4.09, 6.13, 8.52], [4.09, 4.09, 9.92], [6.12, 6.13, 9.92], [6.13, 4.09, 11.32], [4.08, 6.13, 12.37], [6.13, 4.08, 14.43], [4.08, 6.13, 15.46], [4.08, 4.08, 16.87], [6.13, 6.13, 16.87], [6.13, 4.08, 18.28], [4.08, 6.13, 19.31], [6.13, 4.08, 21.37], [4.1, 6.12, 22.36], [4.07, 4.06, 23.83], [6.15, 6.12, 23.8], [6.14, 4.07, 25.14], [4.26, 6.04, 26.35], [1.28, 1.52, 42.99], [2.09, 3.97, 40.94], [1.28, 1.52, 38.94], [2.09, 3.98, 36.96], [1.28, 1.52, 35.01], [2.09, 3.98, 32.97], [1.27, 1.38, 31.0], [2.08, 3.98, 29.44], [2.91, 6.43, 42.99], [3.73, 0.71, 40.94], [2.91, 6.43, 38.94], [3.73, 0.71, 36.96], [2.91, 6.43, 35.01], [3.74, 0.75, 33.02], [2.92, 6.57, 31.01], [3.75, 0.85, 28.96], [6.18, 8.06, 42.99], [6.99, 2.34, 40.94], [6.18, 8.06, 38.94], [6.99, 2.34, 36.96], [6.18, 8.06, 35.01], [7.03, 2.33, 33.01], [6.18, 8.05, 30.92], [7.14, 2.32, 28.97], [7.81, 4.79, 42.99], [0.46, 7.24, 40.94], [7.81, 4.79, 38.94], [0.46, 7.24, 36.96], [7.81, 4.79, 35.01], [0.44, 7.21, 33.02], [7.67, 4.81, 31.01], [0.44, 7.1, 28.95], [4.55, 3.16, 42.99], [5.36, 5.61, 40.94], [4.55, 3.16, 38.94], [5.36, 5.61, 36.96], [4.54, 3.16, 35.01], [5.32, 5.62, 33.02], [4.68, 3.15, 31.01], [5.21, 5.64, 28.97]], "relaxed_positions_A": [[2.04, 0.0, 7.41], [0.0, 2.05, 8.52], [0.0, 0.0, 9.92], [2.04, 2.04, 9.92], [2.04, 0.0, 11.32], [0.0, 2.04, 12.37], [2.04, 0.0, 14.43], [0.0, 2.04, 15.46], [0.0, 0.0, 16.87], [2.04, 2.04, 16.87], [2.04, 0.0, 18.28], [0.0, 2.04, 19.31], [2.04, 0.0, 21.37], [8.17, 2.05, 22.4], [8.18, 0.02, 23.78], [2.02, 2.06, 23.85], [2.04, -0.0, 25.18], [8.01, 2.07, 26.24], [2.04, 4.09, 7.41], [0.0, 6.13, 8.52], [0.0, 4.09, 9.92], [2.04, 6.13, 9.92], [2.04, 4.09, 11.32], [0.0, 6.13, 12.37], [2.04, 4.08, 14.43], [0.0, 6.13, 15.46], [0.0, 4.08, 16.87], [2.04, 6.13, 16.87], [2.04, 4.08, 18.28], [0.0, 6.13, 19.31], [2.04, 4.08, 21.37], [0.02, 6.13, 22.4], [0.03, 4.1, 23.85], [2.07, 6.1, 23.85], [2.04, 4.08, 25.33], [0.04, 6.29, 26.24], [6.13, 0.0, 7.41], [4.09, 2.05, 8.52], [4.09, 0.0, 9.92], [6.12, 2.04, 9.92], [6.13, 0.0, 11.32], [4.08, 2.04, 12.37], [6.13, 0.0, 14.43], [4.08, 2.04, 15.46], [4.08, 0.0, 16.87], [6.13, 2.04, 16.87], [6.13, 0.0, 18.28], [4.08, 2.04, 19.31], [6.13, 0.0, 21.37], [4.07, 2.03, 22.4], [4.08, 8.14, 23.79], [6.1, 2.04, 23.79], [6.13, 8.16, 25.19], [4.04, 1.85, 26.26], [6.13, 4.09, 7.41], [4.09, 6.13, 8.52], [4.09, 4.09, 9.92], [6.12, 6.13, 9.92], [6.13, 4.09, 11.32], [4.08, 6.13, 12.37], [6.13, 4.08, 14.43], [4.08, 6.13, 15.46], [4.08, 4.08, 16.87], [6.13, 6.13, 16.87], [6.13, 4.08, 18.28], [4.08, 6.13, 19.31], [6.13, 4.08, 21.37], [4.09, 6.11, 22.4], [4.06, 4.05, 23.85], [6.16, 6.11, 23.78], [6.13, 4.08, 25.18], [4.27, 6.07, 26.26], [1.27, 1.56, 42.79], [2.08, 4.01, 40.74], [1.27, 1.56, 38.74], [2.08, 4.01, 36.76], [1.26, 1.56, 34.8], [2.08, 4.01, 32.84], [1.26, 1.36, 30.95], [2.08, 4.01, 29.52], [2.9, 6.46, 42.79], [3.71, 0.74, 40.74], [2.9, 6.46, 38.74], [3.71, 0.74, 36.76], [2.9, 6.46, 34.8], [3.75, 0.8, 32.87], [2.88, 6.65, 30.96], [3.75, 1.02, 28.93], [6.17, 8.09, 42.79], [6.98, 2.37, 40.74], [6.17, 8.09, 38.74], [6.98, 2.37, 36.76], [6.16, 8.09, 34.8], [7.04, 2.33, 32.87], [6.17, 8.1, 30.81], [7.26, 2.36, 28.92], [7.8, 4.82, 42.79], [0.45, 7.27, 40.74], [7.8, 4.82, 38.74], [0.45, 7.27, 36.76], [7.8, 4.82, 34.8], [0.41, 7.22, 32.87], [7.61, 4.82, 30.96], [0.41, 6.99, 28.92], [4.53, 3.19, 42.79], [5.35, 5.64, 40.74], [4.53, 3.19, 38.74], [5.35, 5.64, 36.76], [4.53, 3.19, 34.8], [5.29, 5.68, 32.87], [4.73, 3.2, 30.95], [5.06, 5.69, 28.93]], "largest_force_eV_per_A": 0.019}, "run_times": ["structure search with the learned potential PET-MAD and D3 (112 atoms): 85 s on 16 vCPUs (AMD EPYC).", "r²SCAN+rVV10 potentials and edges of a bulk crystal in our DFT code (6 atoms): 6 s on 16 vCPUs (AMD EPYC).", "HSE06 band edges of a bulk crystal in our DFT code (6 atoms): 14 s on 16 vCPUs (Intel Xeon).", "r²SCAN+rVV10 relaxation of a slab in our DFT code, 5 runs (40 to 112 atoms): 26 to 443 s each on 16 vCPUs (AMD EPYC, Intel Xeon).", "r²SCAN+rVV10 single point of a slab in our DFT code, 5 runs (40 to 112 atoms): 25 to 441 s each on 16 vCPUs (AMD EPYC, Intel Xeon)."]}